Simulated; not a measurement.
{"formula": "LaGe3N5", "space_group": "P2_12_12_1", "property": "band gap", "method": {"name": "HSE06, without phonons or spin–orbit coupling, but for the values that name the coupling", "program": "dft", "known_error": "In our tests on 150 semiconductors to which it gave 1 to 4 eV, HSE06 missed the measured gap by 0.3 eV on average, and was up to about 1 eV too narrow in ionic ones."}, "values": {"band_gap_eV": 3.96, "gap_type": "direct", "valence_top_at": "Γ", "conduction_bottom_at": "Γ", "least_direct_gap_eV": 3.96, "band_gap_with_spin_orbit_eV": 3.96}, "structure": {"cell": {"a": 4.995, "b": 8.23, "c": 11.803}, "sites": [["La", "4a", 0.0061, 0.0539, 0.179], ["Ge", "4a", 0.0023, 0.2911, 0.5831], ["Ge", "4a", 0.028, 0.1629, 0.8352], ["Ge", "4a", 0.0403, 0.4634, 0.0383], ["N", "4a", 0.0739, 0.3543, 0.9074], ["N", "4a", 0.1724, 0.3801, 0.1703], ["N", "4a", 0.1926, 0.2073, 0.6996], ["N", "4a", 0.202, 0.9804, 0.9012], ["N", "4a", 0.2332, 0.6435, 0.9813]], "relaxed_in": "r²SCAN", "starting_structure": "a guess, made by putting other elements into another crystal's structure, and relaxing or resizing it with learned potentials"}, "ground_state": {"method": "r²SCAN", "program": "dft", "energy_above_hull_meV_per_atom": 0, "band_gap_eV": 3.1, "magnetic_order": "none"}, "notes_on_the_results": {"notes": ["Spin–orbit coupling doesn't change the gap in r²SCAN on this structure, and so is taken not to change HSE06's."]}, "run_times": {"this_property": ["HSE06 single point with band energies (36 atoms, 18 k-points, bands at 6 k-points): 46 s on 16 vCPUs (AMD EPYC).", "r²SCAN+SOC single point with band energies (36 atoms, 24 k-points, with a search for the band edges over many further k-points): 3.9 min on 16 vCPUs (AMD EPYC).", "Together these used 74 vCPU-minutes.", "Of these, the runs added for a study of the band edges with spin–orbit coupling (methods run: r²SCAN+SOC) used 62 vCPU-minutes.", "A calculation may also rest on runs that weren't added for it."]}}